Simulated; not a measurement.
{"formula": "Cu3Cr4S8", "space_group": "R3m", "property": "magnetic ground state among collinear orders", "method": {"name": "r²SCAN", "program": "dft", "known_error": "On metals of V to Ni other than oxides and halides in our tests, it told rightly whether a magnet has a net moment or is an antiferromagnet in 82 of 96, made strong magnets' net moments 14% too large on average, and gave moments to 13 of 22 that have no magnetic order. Its competing phases and elements may have used any of our builds. Put on one zero, their energies agreed within 0.13 meV per atom in nine of ten, but about one magnetic run in fifty ended in another state."}, "notes": ["The moments are spins alone, and a site's is that within a sphere whose radius is about 0.4 of its atom's shortest bond.", "A label such as Cr1 counts that element's sites, in the structure's order.", "The polarisation is averaged over about 0.1 eV.", "Moments that are too large can reverse the polarisation's sign, as they do in iron.", "In our tests r²SCAN made most magnetic metals' net moments too large, a few by over half. A weak moment can be several times too large, and even a large one may not be real.", "Without a U, r²SCAN can turn an insulating sulfide or selenide with moments into a metal, as r²SCAN did GaV₄S₈ in our tests, though most such metals had no gap in HSE06 either."], "caution": "Some of these results are doubtful; see the notes after them.", "structure": {"cell": {"a": 7.003, "c": 18.037}, "sites": [["Cu", "9b", 0.1654, 0.8346, 0], ["Cr", "3a", 0, 0, 0.8053], ["Cr", "9b", 0.1729, 0.8271, 0.1466], ["S", "3a", 0, 0, 0.0642], ["S", "3a", 0, 0, 0.5515], ["S", "9b", 0.1659, 0.8341, 0.3989], ["S", "9b", 0.1654, 0.8346, 0.8783]], "relaxed_in": "r²SCAN", "starting_structure": "a guess, made by putting other elements into another crystal's structure, and relaxing or resizing it with learned potentials"}, "values": {"magnetic_order": "ferromagnetic", "kind_of_order_is_decided_in_this_method": true, "net_moment_μB_per_formula_unit": 11.02, "magnetisation_T": 0.5, "site_moments_μB": {"Cu": -0.1, "Cr1": 2.76, "Cr2": 2.7, "S1": -0.09, "S2": -0.13, "S3": -0.09, "S4": -0.1}, "spin_polarisation_at_fermi_level_percent": 85, "list_of_orders": [{"order": "parallel spins", "energy_meV_per_magnetic_atom": 0}, {"order": "spins opposed in none of the Cr2–Cr2 pairs at 3.37 Å, none of the Cr1–Cr2 pairs at 3.51 Å and all at 6.18 Å", "energy_meV_per_magnetic_atom": 6.3}, {"order": "spins opposed in 2/3 of the Cr2–Cr2 pairs at 3.37 Å, 1/3 of the Cr1–Cr2 pairs at 3.51 Å and 2/3 at 6.18 Å", "energy_meV_per_magnetic_atom": 23}]}, "ground_state": {"method": "r²SCAN", "program": "dft", "energy_above_hull_meV_per_atom": 34}, "notes_on_the_results": {"notes": ["By their coarse meshes of k-points, the list's energies can be several meV off.", "This is the lowest state found from 11 collinear starts. The list's distances and energies, per Cr, are from rougher runs with fewer k-points, on the structure relaxed from parallel spins. With the two compared states relaxed and with the full k-points, the best other state lies 5.6 meV per Cr higher. The list leaves out further states, from +23 up.", "It isn't a half-metal: the minority spin has a gap of 1.12 eV, but the Fermi level lies 0.06 eV below it."]}}